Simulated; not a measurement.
{"material": "Pm-3m LaAlO₃(110) on Pm-3m RbHgF₃(110)", "family": "junctions of semiconductors and insulators", "design": {"substrate": "RbHgF3", "film": "LaAlO3 Pm-3m", "fit": 1}, "method": "One abrupt interface between two stoichiometric slabs in vacuum, at 0 K, with the film strained to the substrate. Indices are on the axes of each space group's standard setting. Each crystal was relaxed beforehand in r²SCAN+rVV10 in VASP. The learned potential PET-MAD ranked its faces and endings, and with D3 chose the arrangement, and but for magnetic metals and some other magnets set the film's thinning and inner displacements and each slab's far face, which DFT holds as they are. r²SCAN+rVV10 in our DFT code (PAW, 480 eV, dipole correction) relaxed up to 6 Å on each side of the interface, and the same atoms of each slab alone, for up to three pairs of endings. The values are those of the pair with the highest work of separation less the cost of its two cuts, which is the potential's less what the bare slabs gain in DFT. Band edges are those of the unstrained bulk crystals in HSE06, plus any spin–orbit shift from r²SCAN in VASP, lined up by the atoms' potentials in each slab's middle, and followed to the interface along any field there.", "check_against_measurements": {"summary": "The valence offsets were compared with published measurements on 103 pairs, whatever face was measured, and the conduction offsets on 40, many of them derived from measured gaps. They were 0.91 and 0.93 eV off (root mean square). Half of the valence offsets were within 0.38 eV, but 19 missed by over 1 eV, and the worst by 3.9 eV. Sorted afterwards, those with a face that is said to be made neutral by a partly filled plane, or with a warning of a field, did no better than predicting no change, and those with a gap of over 6 eV were about 1.2 eV off. The work and the dipole are unchecked. About a fifth of the library was added after this comparison: most of its magnets, ordered alloys and semimetals, every crystal of over 24 atoms, and those with Pr, Nd or a noble gas.", "properties": {"valence offset": {"bar": "missed, with a mean error in a change of 0.92 eV, against a bar of 0.35 and 1.76 for predicting no change", "least_change_taken_as_resolved": "0.95 eV"}, "conduction offset": {"bar": "missed, with a mean error in a change of 0.70 eV, against a bar of 0.35 and 1.42 for predicting no change", "least_change_taken_as_resolved": "0.95 eV"}}}, "warnings": ["Nothing tests how far the two crystals would react in time, or whether this interface could be grown. Other faces, endings or oxygen contents can give very different values."], "caution": "Some of these results are doubtful; see the notes after them.", "substrate": {"formula": "RbHgF3", "space_group": "Pm-3m", "lattice_lengths_A": [4.53, 4.53, 4.53], "face": "(110)", "cells_in_the_ending": 1, "outer_planes_before_relaxing": "F, RbHgF at 1.6 Å (the cut goes through a plane of F₂, and leaves it partly filled, with F)", "on_the_relaxed_bare_face": "each element's outermost atom lies at a depth of 0.0 Å for F, 1.2 Å for Hg and 1.2 Å for Rb", "hse06_gap_eV": 2.22, "r2scan_rvv10_gap_without_spin_orbit_coupling_eV": 1.08, "spin_orbit_coupling_included": true, "bare_ionisation_energy_eV": 7.3, "bare_electron_affinity_eV": 5.08}, "film": {"formula": "LaAlO3", "space_group": "Pm-3m", "lattice_lengths_A": [3.775, 3.775, 3.775], "face": "(110)", "cells_in_the_ending": 1, "outer_planes_before_relaxing": "O, LaAlO at 1.3 Å, O₂ at 2.7 Å (the cut goes through a plane of O₂, and leaves it partly filled, with O)", "on_the_relaxed_bare_face": "each element's outermost atom lies at a depth of 0.0 Å for O, 1.0 Å for La and 1.1 Å for Al", "note": "The lattice lengths are the unstrained crystal's, and the bare levels the strained film's.", "hse06_gap_eV": 4.87, "r2scan_rvv10_gap_without_spin_orbit_coupling_eV": 4.0, "spin_orbit_coupling_included": true, "bare_ionisation_energy_eV": 7.54, "bare_electron_affinity_eV": 2.68}, "fit": "3 cells of LaAlO₃(110) on 2 of RbHgF₃(110), with [1-11] along [1-10], in 58.0 Å² and 175 atoms; the film is strained by −2.0% and −2.0% in the plane and +1.1% along its normal", "values": {"valence_offset_eV": 0.94, "conduction_offset_eV": 3.58, "work_of_separation_J_per_m2": 1.84, "shortest_distance_across_A": 1.85, "interface_dipole_eV": 1.18, "alignment": "staggered (type II), with the lower conduction edge in RbHgF₃ and the higher valence edge in LaAlO₃"}, "standard_errors": {}, "definitions": {"valence_offset_eV": "The film's valence edge less the substrate's.", "conduction_offset_eV": "The film's conduction edge less the substrate's.", "work_of_separation_J_per_m2": "The energy to part the interface into two relaxed slabs, with the film still strained.", "shortest_distance_across_A": "The shortest distance between an atom of the substrate and one of the film.", "interface_dipole_eV": "How far joining raises the film's levels against the substrate's, from where a common vacuum level puts them."}, "search": ["the learned potential PET-MAD, with D3's dispersion, relaxed 32 placings, and has a work of separation of 2.07 J/m² for this one", "RbHgF₃ ends, before relaxing and in one cell of its face, in F, RbHgF at 1.6 Å (the cut goes through a plane of F₂, and leaves it partly filled, with F)", "LaAlO₃ ends, before relaxing and in one cell of its face, in O, LaAlO at 1.3 Å, O₂ at 2.7 Å (the cut goes through a plane of O₂, and leaves it partly filled, with O)"], "other_endings": [], "bonding": "shortest distance across 1.85 Å (Al–F, the film's atom first); contacts within 1.17 times their covalent radii and 0.7 Å of both atoms' shortest: Al–F 5.2 per nm² at 1.85–1.86 Å, O–Hg 3.4 per nm² at 2.02 Å, O–Rb 1.7 per nm² at 2.73 Å", "structure": {"cell_A": [[0.0, 6.406, 0.0], [-9.059, 0.0, 0.0], [0.0, 0.0, 53.76]], "symbols": "F Rb Hg F F F Rb Hg F F F Rb Hg F F F Rb Hg F F F Rb Hg F F F Rb Hg F F F Rb Hg F F F Rb Hg F F F Rb Hg F F F Rb Hg F F F Rb Hg F F F Rb Hg F F F Rb Hg F F F Rb Hg F F O La Al O O O La Al O O O La Al O O O La Al O O O La Al O O O La Al O O O La Al O O O La Al O O O La Al O O O La Al O O O La Al O O O La Al O O O La Al O O O La Al O O O La Al O O O La Al O O O La Al O O O La Al O O O La Al O O O La Al O O O La Al O O", "substrate_atoms": 70, "positions_from_the_learned_potential_A": [[-2.27, 4.7, 6.56], [-4.53, 5.85, 7.82], [-2.26, 2.96, 7.69], [-4.53, 2.86, 8.2], [-2.26, 1.02, 8.58], [-2.28, 4.53, 9.56], [-4.54, 3.27, 10.99], [-2.26, 0.03, 10.74], [-4.53, 0.18, 10.86], [-2.26, 4.8, 12.38], [-2.26, 1.6, 12.38], [-4.53, 0.0, 13.99], [-2.26, 3.2, 13.99], [-4.53, 3.2, 13.99], [-2.26, 1.6, 15.59], [-2.26, 4.8, 15.59], [-4.53, 3.2, 17.19], [-2.26, 0.0, 17.19], [-4.53, 0.0, 17.19], [-2.26, 4.8, 18.79], [-2.26, 1.6, 18.79], [-4.53, 0.0, 20.39], [-2.26, 3.2, 20.39], [-4.53, 3.2, 20.39], [-2.26, 1.6, 21.99], [-2.26, 4.8, 21.99], [-4.49, 3.19, 23.22], [-2.24, 6.4, 23.61], [-4.48, 0.18, 23.57], [-1.98, 4.58, 25.14], [-2.18, 1.35, 25.58], [-4.38, 5.74, 26.2], [-2.41, 3.03, 26.92], [-4.45, 3.07, 25.91], [-3.45, 6.09, 28.72], [-6.8, 4.7, 6.56], [-9.06, 5.85, 7.82], [-6.79, 2.96, 7.69], [-9.06, 2.86, 8.2], [-6.79, 1.02, 8.58], [-6.81, 4.53, 9.56], [-0.01, 3.27, 10.99], [-6.79, 0.03, 10.74], [-9.06, 0.18, 10.86], [-6.79, 4.8, 12.38], [-6.79, 1.6, 12.38], [0.0, 0.0, 13.99], [-6.79, 3.2, 13.99], [0.0, 3.2, 13.99], [-6.79, 1.6, 15.59], [-6.79, 4.8, 15.59], [0.0, 3.2, 17.19], [-6.79, 0.0, 17.19], [0.0, 0.0, 17.19], [-6.79, 4.8, 18.79], [-6.79, 1.6, 18.79], [0.0, 0.0, 20.39], [-6.79, 3.2, 20.39], [0.0, 3.2, 20.39], [-6.79, 1.6, 21.99], [-6.79, 4.8, 21.99], [-0.02, 3.22, 23.38], [-6.81, 0.09, 23.6], [-0.03, 0.23, 23.46], [-6.87, 5.18, 25.29], [-7.52, 1.93, 25.54], [-0.1, 6.16, 26.49], [-6.22, 1.95, 27.11], [-0.4, 1.76, 28.65], [-6.43, 3.93, 28.68], [-7.81, 5.84, 47.2], [-5.76, 6.14, 46.21], [-8.67, 0.64, 46.12], [-7.34, 1.97, 46.34], [-0.47, 1.85, 44.91], [-8.05, 6.17, 44.67], [-7.26, 1.84, 43.43], [-7.24, 5.03, 43.46], [-5.73, 6.09, 43.46], [-7.97, 6.07, 42.06], [-0.43, 1.81, 42.14], [-8.75, 3.96, 40.76], [-8.75, 0.76, 40.76], [-7.24, 1.83, 40.76], [-0.45, 1.83, 39.41], [-8.0, 6.1, 39.41], [-7.24, 1.83, 38.06], [-1.2, 2.9, 38.06], [-8.75, 3.96, 38.06], [-8.0, 6.1, 36.71], [-0.45, 1.83, 36.71], [-8.75, 3.96, 35.36], [-8.75, 0.76, 35.36], [-7.24, 1.83, 35.36], [-0.45, 1.82, 34.02], [-7.98, 6.07, 34.08], [-7.25, 1.84, 32.65], [-1.2, 2.9, 32.67], [-8.75, 3.95, 32.69], [-8.02, 6.15, 31.45], [-0.5, 1.83, 31.3], [-8.73, 4.01, 29.91], [-8.72, 0.72, 29.98], [-7.27, 1.89, 30.09], [-7.85, 5.96, 28.9], [-1.77, 3.7, 47.2], [-8.78, 4.0, 46.21], [-2.63, 4.91, 46.12], [-1.3, 6.24, 46.34], [-3.49, 6.12, 44.91], [-2.01, 4.04, 44.67], [-1.22, 6.11, 43.43], [-1.2, 2.89, 43.46], [-8.75, 3.95, 43.46], [-1.93, 3.93, 42.06], [-3.45, 6.08, 42.14], [-2.71, 1.83, 40.76], [-2.71, 5.03, 40.76], [-1.2, 6.1, 40.76], [-3.47, 6.1, 39.41], [-1.96, 3.96, 39.41], [-1.2, 6.1, 38.06], [-4.22, 0.76, 38.06], [-2.71, 1.83, 38.06], [-1.96, 3.96, 36.71], [-3.47, 6.1, 36.71], [-2.71, 1.83, 35.36], [-2.71, 5.03, 35.36], [-1.2, 6.1, 35.36], [-3.47, 6.1, 34.04], [-1.95, 3.95, 34.04], [-1.2, 6.1, 32.64], [-4.23, 0.76, 32.69], [-2.72, 1.83, 32.69], [-1.96, 3.96, 31.34], [-3.46, 6.1, 31.35], [-2.7, 1.81, 30.04], [-2.7, 5.0, 29.98], [-1.22, 6.1, 30.06], [-1.87, 3.86, 28.72], [-4.79, 1.56, 47.2], [-2.74, 1.87, 46.21], [-5.65, 2.78, 46.12], [-4.32, 4.11, 46.34], [-6.5, 3.99, 44.91], [-5.03, 1.9, 44.67], [-4.24, 3.98, 43.43], [-4.22, 0.76, 43.46], [-2.71, 1.82, 43.46], [-4.95, 1.8, 42.06], [-6.47, 3.94, 42.14], [-5.73, 6.1, 40.76], [-5.73, 2.9, 40.76], [-4.22, 3.96, 40.76], [-6.49, 3.96, 39.41], [-4.98, 1.83, 39.41], [-4.22, 3.96, 38.06], [-7.24, 5.03, 38.06], [-5.73, 6.1, 38.06], [-4.98, 1.83, 36.71], [-6.49, 3.96, 36.71], [-5.73, 6.1, 35.36], [-5.73, 2.9, 35.36], [-4.22, 3.96, 35.36], [-6.48, 3.96, 34.03], [-4.97, 1.82, 34.04], [-4.22, 3.98, 32.65], [-7.24, 5.03, 32.7], [-5.73, 6.1, 32.71], [-4.97, 1.82, 31.34], [-6.49, 4.0, 31.32], [-5.8, 6.11, 29.98], [-5.71, 2.88, 30.02], [-4.22, 3.96, 30.06], [-4.99, 1.74, 28.69]], "relaxed_positions_A": [[-2.27, 4.7, 6.56], [-4.53, 5.85, 7.82], [-2.26, 2.96, 7.69], [-4.53, 2.86, 8.2], [-2.26, 1.02, 8.58], [-2.28, 4.53, 9.56], [-4.54, 3.27, 10.99], [-2.26, 0.03, 10.74], [-4.53, 0.18, 10.86], [-2.26, 4.8, 12.38], [-2.26, 1.6, 12.38], [-4.53, 0.0, 13.99], [-2.26, 3.2, 13.99], [-4.53, 3.2, 13.99], [-2.26, 1.6, 15.59], [-2.26, 4.8, 15.59], [-4.53, 3.2, 17.19], [-2.26, 0.0, 17.19], [-4.53, 0.0, 17.19], [-2.26, 4.8, 18.79], [-2.26, 1.6, 18.79], [-4.53, 0.0, 20.39], [-2.26, 3.2, 20.39], [-4.53, 3.2, 20.39], [-2.26, 1.6, 21.99], [-2.26, 4.8, 21.99], [-4.45, 3.27, 23.21], [-2.28, 6.45, 23.65], [-4.56, 0.12, 23.44], [-2.22, 4.61, 25.04], [-2.3, 1.32, 25.56], [-4.52, 5.81, 26.18], [-2.83, 3.14, 27.02], [-4.55, 2.96, 25.82], [-3.4, 6.06, 28.64], [-6.8, 4.7, 6.56], [-9.06, 5.85, 7.82], [-6.79, 2.96, 7.69], [-9.06, 2.86, 8.2], [-6.79, 1.02, 8.58], [-6.81, 4.53, 9.56], [-0.01, 3.27, 10.99], [-6.79, 0.03, 10.74], [-9.06, 0.18, 10.86], [-6.79, 4.8, 12.38], [-6.79, 1.6, 12.38], [0.0, 0.0, 13.99], [-6.79, 3.2, 13.99], [0.0, 3.2, 13.99], [-6.79, 1.6, 15.59], [-6.79, 4.8, 15.59], [0.0, 3.2, 17.19], [-6.79, 0.0, 17.19], [0.0, 0.0, 17.19], [-6.79, 4.8, 18.79], [-6.79, 1.6, 18.79], [0.0, 0.0, 20.39], [-6.79, 3.2, 20.39], [0.0, 3.2, 20.39], [-6.79, 1.6, 21.99], [-6.79, 4.8, 21.99], [-0.05, 3.29, 23.5], [-6.88, 0.13, 23.61], [-0.07, 0.18, 23.28], [-7.02, 5.14, 25.2], [-7.65, 1.8, 25.54], [-0.31, 6.1, 26.6], [-6.42, 1.84, 27.17], [-0.34, 1.74, 28.59], [-6.35, 3.91, 28.6], [-7.75, 5.81, 47.19], [-5.7, 6.11, 46.19], [-8.61, 0.62, 46.1], [-7.28, 1.94, 46.32], [-0.4, 1.83, 44.9], [-7.98, 6.15, 44.65], [-7.19, 1.82, 43.41], [-7.18, 5.0, 43.45], [-5.66, 6.06, 43.44], [-7.91, 6.04, 42.04], [-0.37, 1.78, 42.12], [-8.69, 3.94, 40.74], [-8.69, 0.74, 40.74], [-7.18, 1.8, 40.74], [-0.39, 1.8, 39.39], [-7.94, 6.07, 39.39], [-7.18, 1.8, 38.04], [-1.14, 2.87, 38.04], [-8.69, 3.94, 38.04], [-7.94, 6.07, 36.69], [-0.39, 1.8, 36.69], [-8.69, 3.94, 35.34], [-8.69, 0.74, 35.34], [-7.18, 1.8, 35.34], [-0.38, 1.79, 33.97], [-7.93, 6.05, 34.03], [-7.19, 1.81, 32.63], [-1.13, 2.87, 32.63], [-8.68, 3.92, 32.62], [-7.96, 6.12, 31.39], [-0.44, 1.8, 31.24], [-8.67, 3.98, 29.88], [-8.65, 0.7, 29.93], [-7.22, 1.88, 30.02], [-7.78, 5.96, 28.81], [-1.71, 3.67, 47.19], [-8.72, 3.98, 46.19], [-2.57, 4.89, 46.1], [-1.24, 6.21, 46.32], [-3.42, 6.1, 44.9], [-1.94, 4.01, 44.65], [-1.15, 6.09, 43.41], [-1.14, 2.87, 43.45], [-8.68, 3.93, 43.44], [-1.87, 3.91, 42.04], [-3.39, 6.05, 42.12], [-2.65, 1.8, 40.74], [-2.65, 5.01, 40.74], [-1.14, 6.07, 40.74], [-3.41, 6.07, 39.39], [-1.9, 3.94, 39.39], [-1.14, 6.07, 38.04], [-4.16, 0.74, 38.04], [-2.65, 1.8, 38.04], [-1.9, 3.94, 36.69], [-3.41, 6.07, 36.69], [-2.65, 1.8, 35.34], [-2.65, 5.01, 35.34], [-1.14, 6.07, 35.34], [-3.4, 6.07, 33.99], [-1.89, 3.93, 33.99], [-1.13, 6.06, 32.63], [-4.16, 0.73, 32.65], [-2.66, 1.81, 32.62], [-1.89, 3.93, 31.28], [-3.4, 6.07, 31.28], [-2.62, 1.77, 30.03], [-2.64, 4.97, 29.93], [-1.16, 6.07, 29.98], [-1.81, 3.84, 28.62], [-4.73, 1.54, 47.19], [-2.68, 1.84, 46.19], [-5.59, 2.75, 46.1], [-4.26, 4.08, 46.32], [-6.44, 3.96, 44.9], [-4.96, 1.88, 44.65], [-4.17, 3.95, 43.41], [-4.16, 0.73, 43.45], [-2.64, 1.79, 43.44], [-4.89, 1.77, 42.04], [-6.41, 3.92, 42.12], [-5.67, 6.07, 40.74], [-5.67, 2.87, 40.74], [-4.16, 3.94, 40.74], [-6.43, 3.94, 39.39], [-4.92, 1.8, 39.39], [-4.16, 3.94, 38.04], [-7.18, 5.01, 38.04], [-5.67, 6.07, 38.04], [-4.92, 1.8, 36.69], [-6.43, 3.94, 36.69], [-5.67, 6.07, 35.34], [-5.67, 2.87, 35.34], [-4.16, 3.94, 35.34], [-6.42, 3.93, 33.98], [-4.91, 1.8, 33.99], [-4.16, 3.95, 32.63], [-7.18, 5.01, 32.66], [-5.67, 6.08, 32.65], [-4.91, 1.79, 31.28], [-6.42, 3.99, 31.25], [-5.73, 6.07, 29.95], [-5.64, 2.86, 29.96], [-4.15, 3.92, 29.98], [-4.98, 1.7, 28.59]], "largest_force_eV_per_A": 0.07}, "notes_on_the_results": {"warnings": ["RbHgF₃'s bare levels, and so the dipole, are those of its partly filled plane, and may be far from a real surface's. So may the line-up, where the crystals hardly bond.", "In the slab of LaAlO₃, the elements' potentials have shifted from the bulk's by amounts that differ by 0.26 eV, and their mean places its edges.", "LaAlO₃'s bare levels, and so the dipole, are those of its partly filled plane, and may be far from a real surface's. So may the line-up, where the crystals hardly bond.", "The joined cell has rearranged, moving an atom of F in RbHgF₃ by 2.3 Å, and another search could end elsewhere.", "The crystals have begun to react or mix, and the values include that. These atoms have lost at least half of their shortest bonds to their own crystal, and are bonded to the other: 2 F of RbHgF₃ (from Hg to Al).", "In the joined cell, through much of the slab of RbHgF₃, some distances between neighbours have changed by about 0.4 Å beyond any strain, so it may no longer have the structure that is named."]}, "run_times": ["structure search with the learned potential PET-MAD and D3 (175 atoms): 626 s on 16 vCPUs (AMD EPYC).", "r²SCAN+rVV10 potentials and edges of a bulk crystal in our DFT code, 2 runs (5 atoms): 4 s each on 16 vCPUs (AMD EPYC).", "HSE06 band edges of a bulk crystal in our DFT code, 2 runs (5 atoms): 5 s each on 16 vCPUs (AMD EPYC).", "r²SCAN+rVV10 relaxation of a slab in our DFT code, 3 runs (70 to 175 atoms): 77 to 571 s each on 16 vCPUs (AMD EPYC).", "r²SCAN+rVV10 single point of a slab in our DFT code, 3 runs (70 to 175 atoms): 104 to 312 s each on 16 vCPUs (AMD EPYC, Intel Xeon)."]}